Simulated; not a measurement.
{"material": "Cmcm NaAlF₄(010) on P6₃mc ZnO(11-20)", "family": "junctions of semiconductors and insulators", "design": {"substrate": "ZnO", "film": "NaAlF4", "fit": 1}, "method": "One abrupt interface between two stoichiometric slabs in vacuum, at 0 K, with the film strained to the substrate. Indices are on the axes of each space group's standard setting. Each crystal was relaxed beforehand in r²SCAN+rVV10 in VASP. The learned potential PET-MAD ranked its faces and endings, and with D3 chose the arrangement, and but for magnetic metals and some other magnets set the film's thinning and inner displacements and each slab's far face, which DFT holds as they are. r²SCAN+rVV10 in our DFT code (PAW, 480 eV, dipole correction) relaxed up to 6 Å on each side of the interface, and the same atoms of each slab alone, for up to three pairs of endings. The values are those of the pair with the highest work of separation less the cost of its two cuts, which is the potential's less what the bare slabs gain in DFT. Band edges are those of the unstrained bulk crystals in HSE06, plus any spin–orbit shift from r²SCAN in VASP, lined up by the atoms' potentials in each slab's middle, and followed to the interface along any field there.", "check_against_measurements": {"summary": "The valence offsets were compared with published measurements on 103 pairs, whatever face was measured, and the conduction offsets on 40, many of them derived from measured gaps. They were 0.91 and 0.93 eV off (root mean square). Half of the valence offsets were within 0.38 eV, but 19 missed by over 1 eV, and the worst by 3.9 eV. Sorted afterwards, those with a face that is said to be made neutral by a partly filled plane, or with a warning of a field, did no better than predicting no change, and those with a gap of over 6 eV were about 1.2 eV off. The work and the dipole are unchecked. About a fifth of the library was added after this comparison: most of its magnets, ordered alloys and semimetals, every crystal of over 24 atoms, and those with Pr, Nd or a noble gas.", "properties": {"valence offset": {"bar": "missed, with a mean error in a change of 0.92 eV, against a bar of 0.35 and 1.76 for predicting no change", "least_change_taken_as_resolved": "0.95 eV"}, "conduction offset": {"bar": "missed, with a mean error in a change of 0.70 eV, against a bar of 0.35 and 1.42 for predicting no change", "least_change_taken_as_resolved": "0.95 eV"}}}, "known_limit": "Our DFT code often warns that a k-mesh, which is shifted off Γ, lacks the crystal's symmetry. For 107 bulk crystals with that warning, the HSE06 gaps were within 0.1 eV of VASP's. Its effect on the slabs is untested.", "warnings": ["Nothing tests how far the two crystals would react in time, or whether this interface could be grown. Other faces, endings or oxygen contents can give very different values."], "substrate": {"formula": "ZnO", "space_group": "P6_3mc", "lattice_lengths_A": [3.232, 3.232, 5.202], "face": "(11-20)", "cells_in_the_ending": 1, "outer_planes_before_relaxing": "Zn₂O₂, Zn₂O₂ at 1.6 Å", "on_the_relaxed_bare_face": "each element's outermost atom lies at a depth of 0.0 Å for O and 0.2 Å for Zn", "hse06_gap_eV": 2.52, "r2scan_rvv10_gap_without_spin_orbit_coupling_eV": 1.19, "spin_orbit_coupling_included": true, "bare_ionisation_energy_eV": 7.15, "bare_electron_affinity_eV": 4.63}, "film": {"formula": "NaAlF4", "space_group": "Cmcm", "lattice_lengths_A": [3.606, 14.765, 5.215], "face": "(010)", "cells_in_the_ending": 1, "outer_planes_before_relaxing": "Na, F₂ at 0.4 Å, AlF at 1.6 Å, F₂ at 2.9 Å", "on_the_relaxed_bare_face": "each element's outermost atom lies at a depth of 0.0 Å for F, 0.0 Å for Na and 1.2 Å for Al", "note": "The lattice lengths are the unstrained crystal's, and the bare levels the strained film's.", "hse06_gap_eV": 9.29, "r2scan_rvv10_gap_without_spin_orbit_coupling_eV": 7.71, "spin_orbit_coupling_included": false, "bare_ionisation_energy_eV": 9.69, "bare_electron_affinity_eV": 0.4}, "fit": "3 cells of NaAlF₄(010) on 2 of ZnO(11-20), with [001] along [0001], in 58.2 Å² and 220 atoms; the film is strained by +3.5% and −0.2% in the plane and −1.0% along its normal", "values": {"valence_offset_eV": -3.54, "conduction_offset_eV": 3.23, "work_of_separation_J_per_m2": 0.46, "shortest_distance_across_A": 2.26, "interface_dipole_eV": -1.0, "alignment": "straddling (type I), with the lower conduction edge in ZnO and the higher valence edge in ZnO"}, "standard_errors": {}, "definitions": {"valence_offset_eV": "The film's valence edge less the substrate's.", "conduction_offset_eV": "The film's conduction edge less the substrate's.", "work_of_separation_J_per_m2": "The energy to part the interface into two relaxed slabs, with the film still strained.", "shortest_distance_across_A": "The shortest distance between an atom of the substrate and one of the film.", "interface_dipole_eV": "How far joining raises the film's levels against the substrate's, from where a common vacuum level puts them."}, "search": ["the learned potential PET-MAD, with D3's dispersion, relaxed 32 placings, and has a work of separation of 0.50 J/m² for this one", "ZnO ends, before relaxing and in one cell of its face, in Zn₂O₂, Zn₂O₂ at 1.6 Å", "NaAlF₄ ends, before relaxing and in one cell of its face, in Na, F₂ at 0.4 Å, AlF at 1.6 Å, F₂ at 2.9 Å"], "other_endings": [], "bonding": "shortest distance across 2.26 Å (F–Zn, the film's atom first); contacts within 1.17 times their covalent radii and 0.7 Å of both atoms' shortest: Na–O 5.2 per nm² at 2.36–2.52 Å, Na–Zn 3.4 per nm² at 2.89–3.00 Å", "structure": {"cell_A": [[5.202, 0.0, 0.0], [0.0, 11.196, 0.0], [0.0, 0.0, 56.0]], "symbols": "Zn Zn O O Zn Zn O O Zn Zn O O Zn Zn O O Zn Zn O O Zn Zn O O Zn Zn O O Zn Zn O O Zn Zn O O Zn Zn O O Zn Zn O O Zn Zn O O Zn Zn O O Zn Zn O O Zn Zn O O Zn Zn O O Zn Zn O O Zn Zn O O Zn Zn O O Zn Zn O O Zn Zn O O Zn Zn O O Zn Zn O O Zn Zn O O Zn Zn O O Zn Zn O O Zn Zn O O Zn Zn O O Na F F Al F F F F Al F F Na Na F F Al F F F F Al F F Na Na F F Al F F F F Al F F Na Na F F Al F F F F Al F F Na Na F F Al F F F F Al F F Na Na F F Al F F F F Al F F Na Na F F Al F F F F Al F F Na Na F F Al F F F F Al F F Na Na F F Al F F F F Al F F Na", "substrate_atoms": 112, "positions_from_the_learned_potential_A": [[5.06, 0.71, 6.86], [2.47, 4.9, 6.86], [3.24, 0.98, 6.61], [0.64, 4.63, 6.62], [5.2, 3.69, 8.18], [2.6, 1.91, 8.18], [3.23, 3.76, 8.23], [0.63, 1.84, 8.23], [5.19, 0.92, 9.86], [2.59, 4.68, 9.87], [3.22, 0.95, 9.83], [0.62, 4.65, 9.83], [0.0, 3.73, 11.45], [2.6, 1.87, 11.45], [3.23, 3.73, 11.45], [0.63, 1.87, 11.45], [0.0, 0.93, 13.07], [2.6, 4.66, 13.07], [3.23, 0.93, 13.07], [0.63, 4.66, 13.07], [0.0, 3.73, 14.69], [2.6, 1.87, 14.69], [3.23, 3.73, 14.69], [0.63, 1.87, 14.69], [0.0, 0.93, 16.3], [2.6, 4.66, 16.3], [3.23, 0.93, 16.3], [0.63, 4.66, 16.3], [0.0, 3.73, 17.92], [2.6, 1.87, 17.92], [3.23, 3.73, 17.92], [0.63, 1.87, 17.92], [0.0, 0.93, 19.53], [2.6, 4.66, 19.53], [3.23, 0.93, 19.53], [0.63, 4.66, 19.53], [0.0, 3.73, 21.15], [2.6, 1.87, 21.15], [3.23, 3.73, 21.15], [0.63, 1.87, 21.15], [0.01, 0.92, 22.76], [2.6, 4.67, 22.75], [3.24, 0.92, 22.74], [0.63, 4.66, 22.77], [5.2, 3.75, 24.4], [2.6, 1.88, 24.31], [3.22, 3.74, 24.37], [0.63, 1.88, 24.36], [0.01, 0.89, 25.96], [2.58, 4.71, 25.96], [3.24, 0.96, 25.95], [0.6, 4.62, 26.09], [5.02, 3.45, 27.49], [2.51, 2.13, 27.27], [3.19, 3.86, 27.59], [0.69, 1.76, 27.54], [5.06, 6.31, 6.86], [2.47, 10.49, 6.86], [3.24, 6.58, 6.61], [0.64, 10.23, 6.62], [5.2, 9.29, 8.18], [2.6, 7.51, 8.18], [3.23, 9.36, 8.23], [0.63, 7.44, 8.23], [5.19, 6.51, 9.86], [2.59, 10.28, 9.87], [3.22, 6.55, 9.83], [0.62, 10.25, 9.83], [0.0, 9.33, 11.45], [2.6, 7.46, 11.45], [3.23, 9.33, 11.45], [0.63, 7.46, 11.45], [0.0, 6.53, 13.07], [2.6, 10.26, 13.07], [3.23, 6.53, 13.07], [0.63, 10.26, 13.07], [0.0, 9.33, 14.69], [2.6, 7.46, 14.69], [3.23, 9.33, 14.69], [0.63, 7.46, 14.69], [0.0, 6.53, 16.3], [2.6, 10.26, 16.3], [3.23, 6.53, 16.3], [0.63, 10.26, 16.3], [0.0, 9.33, 17.92], [2.6, 7.46, 17.92], [3.23, 9.33, 17.92], [0.63, 7.46, 17.92], [0.0, 6.53, 19.53], [2.6, 10.26, 19.53], [3.23, 6.53, 19.53], [0.63, 10.26, 19.53], [0.0, 9.33, 21.15], [2.6, 7.46, 21.15], [3.23, 9.33, 21.15], [0.63, 7.46, 21.15], [0.01, 6.53, 22.78], [2.6, 10.26, 22.76], [3.24, 6.53, 22.75], [0.63, 10.26, 22.76], [0.01, 9.29, 24.37], [2.61, 7.48, 24.34], [3.23, 9.34, 24.36], [0.64, 7.42, 24.42], [0.04, 6.52, 26.12], [2.6, 10.29, 26.0], [3.28, 6.52, 25.94], [0.63, 10.25, 25.97], [5.09, 9.24, 27.47], [2.57, 7.59, 27.36], [3.22, 9.34, 27.53], [0.71, 7.54, 27.62], [4.11, 0.85, 49.35], [0.23, 10.18, 49.38], [2.79, 10.18, 49.39], [1.51, 2.71, 48.19], [1.51, 0.85, 48.11], [2.81, 10.18, 46.89], [0.21, 10.18, 46.89], [4.11, 0.85, 45.68], [4.11, 10.18, 45.62], [0.15, 10.18, 44.37], [2.86, 10.18, 44.37], [1.51, 0.85, 44.06], [4.11, 10.18, 42.4], [0.26, 0.85, 42.09], [2.76, 0.85, 42.09], [1.51, 0.85, 40.84], [1.51, 10.18, 40.78], [2.81, 0.85, 39.58], [0.21, 0.85, 39.58], [4.11, 10.18, 38.37], [4.11, 0.85, 38.31], [0.15, 0.85, 37.06], [2.86, 0.85, 37.07], [1.51, 10.18, 36.75], [4.11, 0.85, 35.1], [0.26, 10.18, 34.79], [2.76, 10.18, 34.79], [1.51, 2.71, 33.54], [1.45, 0.84, 33.47], [3.01, 10.21, 32.42], [0.38, 10.13, 32.12], [4.41, 0.86, 31.01], [4.12, 10.18, 30.97], [0.12, 3.08, 29.78], [2.82, 2.41, 29.83], [1.21, 0.82, 29.64], [4.11, 4.58, 49.35], [0.23, 2.71, 49.38], [2.79, 2.71, 49.39], [1.51, 6.45, 48.19], [1.51, 4.58, 48.11], [2.81, 2.71, 46.89], [0.21, 2.72, 46.89], [4.11, 4.58, 45.68], [4.11, 2.72, 45.62], [0.15, 2.71, 44.37], [2.86, 2.72, 44.37], [1.51, 4.58, 44.06], [4.11, 2.72, 42.4], [0.26, 4.58, 42.09], [2.76, 4.58, 42.09], [1.51, 4.58, 40.84], [1.51, 2.72, 40.78], [2.81, 4.58, 39.58], [0.21, 4.58, 39.58], [4.11, 2.72, 38.37], [4.11, 4.58, 38.31], [0.15, 4.58, 37.06], [2.86, 4.58, 37.07], [1.51, 2.72, 36.75], [4.11, 4.58, 35.1], [0.26, 2.72, 34.79], [2.76, 2.72, 34.79], [1.49, 6.45, 33.53], [1.58, 4.59, 33.46], [2.84, 2.58, 32.3], [0.21, 2.82, 32.26], [3.75, 4.57, 31.07], [4.09, 2.72, 31.0], [0.32, 6.16, 30.0], [3.01, 6.6, 29.58], [1.91, 4.58, 29.5], [4.11, 8.31, 49.35], [0.23, 6.45, 49.38], [2.79, 6.45, 49.39], [1.51, 10.18, 48.19], [1.51, 8.31, 48.11], [2.81, 6.45, 46.89], [0.21, 6.45, 46.89], [4.11, 8.31, 45.68], [4.11, 6.45, 45.62], [0.15, 6.45, 44.37], [2.86, 6.45, 44.37], [1.51, 8.31, 44.06], [4.11, 6.45, 42.4], [0.26, 8.31, 42.09], [2.76, 8.31, 42.09], [1.51, 8.31, 40.84], [1.51, 6.45, 40.78], [2.81, 8.31, 39.58], [0.21, 8.31, 39.58], [4.11, 6.45, 38.37], [4.11, 8.31, 38.31], [0.15, 8.31, 37.06], [2.86, 8.31, 37.07], [1.51, 6.45, 36.75], [4.11, 8.31, 35.1], [0.26, 6.45, 34.79], [2.76, 6.45, 34.79], [1.53, 10.18, 33.53], [1.49, 8.32, 33.48], [2.66, 6.55, 32.13], [0.03, 6.39, 32.4], [4.19, 8.3, 31.03], [4.1, 6.41, 30.97], [0.03, 10.08, 29.57], [2.67, 10.3, 30.04], [1.42, 8.23, 29.94]], "relaxed_positions_A": [[5.06, 0.71, 6.86], [2.47, 4.9, 6.86], [3.24, 0.98, 6.61], [0.64, 4.63, 6.62], [5.2, 3.69, 8.18], [2.6, 1.91, 8.18], [3.23, 3.76, 8.23], [0.63, 1.84, 8.23], [5.19, 0.92, 9.86], [2.59, 4.68, 9.87], [3.22, 0.95, 9.83], [0.62, 4.65, 9.83], [0.0, 3.73, 11.45], [2.6, 1.87, 11.45], [3.23, 3.73, 11.45], [0.63, 1.87, 11.45], [0.0, 0.93, 13.07], [2.6, 4.66, 13.07], [3.23, 0.93, 13.07], [0.63, 4.66, 13.07], [0.0, 3.73, 14.69], [2.6, 1.87, 14.69], [3.23, 3.73, 14.69], [0.63, 1.87, 14.69], [0.0, 0.93, 16.3], [2.6, 4.66, 16.3], [3.23, 0.93, 16.3], [0.63, 4.66, 16.3], [0.0, 3.73, 17.92], [2.6, 1.87, 17.92], [3.23, 3.73, 17.92], [0.63, 1.87, 17.92], [0.0, 0.93, 19.53], [2.6, 4.66, 19.53], [3.23, 0.93, 19.53], [0.63, 4.66, 19.53], [0.0, 3.73, 21.15], [2.6, 1.87, 21.15], [3.23, 3.73, 21.15], [0.63, 1.87, 21.15], [0.01, 0.92, 22.76], [2.6, 4.67, 22.76], [3.24, 0.92, 22.75], [0.63, 4.66, 22.77], [5.2, 3.75, 24.4], [2.6, 1.88, 24.32], [3.23, 3.74, 24.37], [0.63, 1.88, 24.36], [0.01, 0.88, 25.95], [2.58, 4.71, 25.96], [3.25, 0.96, 25.96], [0.61, 4.62, 26.09], [5.02, 3.45, 27.49], [2.51, 2.12, 27.3], [3.19, 3.86, 27.59], [0.68, 1.76, 27.54], [5.06, 6.31, 6.86], [2.47, 10.49, 6.86], [3.24, 6.58, 6.61], [0.64, 10.23, 6.62], [5.2, 9.29, 8.18], [2.6, 7.51, 8.18], [3.23, 9.36, 8.23], [0.63, 7.44, 8.23], [5.19, 6.51, 9.86], [2.59, 10.28, 9.87], [3.22, 6.55, 9.83], [0.62, 10.25, 9.83], [0.0, 9.33, 11.45], [2.6, 7.46, 11.45], [3.23, 9.33, 11.45], [0.63, 7.46, 11.45], [0.0, 6.53, 13.07], [2.6, 10.26, 13.07], [3.23, 6.53, 13.07], [0.63, 10.26, 13.07], [0.0, 9.33, 14.69], [2.6, 7.46, 14.69], [3.23, 9.33, 14.69], [0.63, 7.46, 14.69], [0.0, 6.53, 16.3], [2.6, 10.26, 16.3], [3.23, 6.53, 16.3], [0.63, 10.26, 16.3], [0.0, 9.33, 17.92], [2.6, 7.46, 17.92], [3.23, 9.33, 17.92], [0.63, 7.46, 17.92], [0.0, 6.53, 19.53], [2.6, 10.26, 19.53], [3.23, 6.53, 19.53], [0.63, 10.26, 19.53], [0.0, 9.33, 21.15], [2.6, 7.46, 21.15], [3.23, 9.33, 21.15], [0.63, 7.46, 21.15], [0.01, 6.53, 22.78], [2.6, 10.26, 22.76], [3.24, 6.53, 22.75], [0.63, 10.25, 22.77], [0.01, 9.29, 24.37], [2.62, 7.48, 24.35], [3.24, 9.34, 24.36], [0.64, 7.42, 24.41], [0.05, 6.52, 26.12], [2.6, 10.28, 26.01], [3.29, 6.52, 25.94], [0.64, 10.25, 25.97], [5.1, 9.25, 27.47], [2.59, 7.57, 27.39], [3.23, 9.32, 27.53], [0.71, 7.54, 27.63], [4.1, 0.85, 49.34], [0.22, 10.18, 49.38], [2.78, 10.18, 49.38], [1.5, 2.71, 48.19], [1.5, 0.85, 48.1], [2.8, 10.18, 46.89], [0.21, 10.18, 46.88], [4.1, 0.85, 45.67], [4.1, 10.18, 45.61], [0.15, 10.18, 44.36], [2.85, 10.18, 44.36], [1.5, 0.85, 44.05], [4.1, 10.18, 42.4], [0.25, 0.85, 42.09], [2.75, 0.85, 42.09], [1.5, 0.85, 40.84], [1.5, 10.18, 40.78], [2.81, 0.85, 39.58], [0.2, 0.85, 39.57], [4.1, 10.18, 38.37], [4.1, 0.85, 38.31], [0.15, 0.85, 37.06], [2.85, 0.85, 37.06], [1.5, 10.18, 36.75], [4.1, 0.85, 35.09], [0.25, 10.18, 34.78], [2.75, 10.18, 34.78], [1.5, 2.72, 33.53], [1.44, 0.84, 33.47], [3.0, 10.21, 32.42], [0.37, 10.13, 32.11], [4.4, 0.86, 31.01], [4.11, 10.18, 30.97], [0.11, 3.08, 29.78], [2.81, 2.4, 29.82], [1.19, 0.83, 29.66], [4.1, 4.58, 49.34], [0.22, 2.71, 49.38], [2.78, 2.72, 49.38], [1.5, 6.45, 48.19], [1.5, 4.58, 48.1], [2.8, 2.72, 46.89], [0.21, 2.72, 46.88], [4.1, 4.58, 45.67], [4.1, 2.72, 45.61], [0.15, 2.71, 44.36], [2.85, 2.72, 44.36], [1.5, 4.58, 44.05], [4.1, 2.72, 42.4], [0.25, 4.58, 42.09], [2.75, 4.58, 42.09], [1.5, 4.58, 40.84], [1.5, 2.72, 40.78], [2.81, 4.58, 39.58], [0.2, 4.58, 39.57], [4.1, 2.72, 38.37], [4.1, 4.58, 38.31], [0.15, 4.58, 37.06], [2.85, 4.58, 37.06], [1.5, 2.72, 36.75], [4.1, 4.58, 35.09], [0.25, 2.72, 34.78], [2.75, 2.72, 34.78], [1.48, 6.45, 33.53], [1.57, 4.59, 33.46], [2.83, 2.58, 32.3], [0.2, 2.82, 32.26], [3.74, 4.57, 31.06], [4.08, 2.72, 30.99], [0.31, 6.16, 30.01], [3.01, 6.6, 29.57], [1.91, 4.59, 29.5], [4.1, 8.31, 49.34], [0.22, 6.45, 49.38], [2.78, 6.45, 49.38], [1.5, 10.18, 48.19], [1.5, 8.31, 48.1], [2.8, 6.45, 46.89], [0.21, 6.45, 46.88], [4.1, 8.31, 45.67], [4.1, 6.45, 45.61], [0.15, 6.45, 44.36], [2.85, 6.45, 44.36], [1.5, 8.31, 44.05], [4.1, 6.45, 42.4], [0.25, 8.32, 42.09], [2.75, 8.32, 42.09], [1.5, 8.31, 40.84], [1.5, 6.45, 40.78], [2.81, 8.31, 39.58], [0.2, 8.32, 39.57], [4.1, 6.45, 38.37], [4.1, 8.31, 38.31], [0.15, 8.31, 37.06], [2.85, 8.32, 37.06], [1.5, 6.45, 36.75], [4.1, 8.32, 35.09], [0.25, 6.45, 34.78], [2.75, 6.45, 34.78], [1.52, 10.18, 33.53], [1.49, 8.32, 33.47], [2.65, 6.55, 32.12], [0.03, 6.39, 32.4], [4.19, 8.3, 31.02], [4.1, 6.41, 30.97], [0.02, 10.08, 29.57], [2.66, 10.3, 30.04], [1.41, 8.24, 29.94]], "largest_force_eV_per_A": 0.046}, "run_times": ["structure search with the learned potential PET-MAD and D3 (220 atoms): 657 s on 16 vCPUs (AMD EPYC).", "r²SCAN+rVV10 potentials and edges of a bulk crystal in our DFT code, 2 runs (4 to 12 atoms): 4 to 8 s each on 16 vCPUs (AMD EPYC, Intel Xeon).", "HSE06 band edges of a bulk crystal in our DFT code, 2 runs (4 to 12 atoms): 6 to 13 s each on 16 vCPUs (AMD EPYC, Intel Xeon).", "r²SCAN+rVV10 relaxation of a slab in our DFT code, 3 runs (108 to 220 atoms): 84 to 414 s each on 16 vCPUs (AMD EPYC, Intel Xeon).", "r²SCAN+rVV10 single point of a slab in our DFT code, 3 runs (108 to 220 atoms): 31 to 186 s each on 16 vCPUs (AMD EPYC, Intel Xeon)."]}